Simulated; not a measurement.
{"series": "Paramagnetic pairs with an interstitial N in silicon, at the charge +1", "what_changes": "its partner (a small v is a vacancy)", "about": "These values are gathered from the members' own records, and the series may have further members that aren't given here. A pair of members is compared in the methods that have both. The methods disagree on it if two put it in opposite orders, each by more than any stated margin, and it's otherwise too close to tell if one is within that margin. Signs are counted likewise. A percentage is null where the mean size is within the margin. Agreement between methods doesn't show that they're right.", "quantities": [{"quantity": "the principal hyperfine coupling of ²⁹Si, for the shell and along the axis where it's largest in HSE06, in MHz", "methods_and_checks": ["These are calculated by DFT in VASP, in HSE06, a dielectric-dependent PBE0, r²SCAN and PBEsol, all at HSE06's static structure, with no spin–orbit coupling. Even in the hybrids, a small isotropic part can be off by tens of per cent or more for that reason, as each record's tests on radicals show. Each cell has one k-point. For the same spin density a coupling goes as 1/S. Against measured couplings, HSE06's median error in size was 7% for nuclei other than transition-metal guests' own, which passed our check, and 39% for those, which missed it: d³ and d⁵ ions were too small, and the d⁷ and d⁸ ions of Co, Ni and Cu too large."], "members": [{"member": "As_Si, S = 1/2", "note": "never the lowest charge. In PBEsol this coupling differs between the one k-point and a mesh by 17% of the larger.", "HSE06": -276.0, "DD-PBE0": -234.0, "r²SCAN": -298.0, "PBEsol": -182.0}, {"member": "Bi_Si, S = 1/2", "note": "its one k-point may be rough. In PBEsol this coupling differs between the one k-point and a mesh by 31% of the larger.", "HSE06": -198.0, "DD-PBE0": -159.0, "r²SCAN": -213.0, "PBEsol": -108.0}, {"member": "Sb_Si, S = 1/2", "note": "its one k-point may be rough. In PBEsol this coupling differs between the one k-point and a mesh by 21% of the larger.", "HSE06": -247.0, "DD-PBE0": -207.0, "r²SCAN": -269.0, "PBEsol": -156.0}], "agreement": {"margin": 1.0, "all methods": {"on_each_member's_sign": {"agree": 3, "disagree": 0}, "on_each_pair's_order": {"agree": 3, "disagree": 0}}, "DD-PBE0 against HSE06": {"on_each_member's_sign": {"agree": 3, "disagree": 0}, "on_each_pair's_order": {"agree": 3, "disagree": 0}, "mean_difference": 40.3, "mean_absolute_difference_as_percent_of_the_mean_size": 16.8, "mean_absolute_difference_in_changes_between_members_as_percent_of_their_mean_size": 3.8}, "r²SCAN against HSE06": {"on_each_member's_sign": {"agree": 3, "disagree": 0}, "on_each_pair's_order": {"agree": 3, "disagree": 0}, "mean_difference": -19.7, "mean_absolute_difference_as_percent_of_the_mean_size": 8.2, "mean_absolute_difference_in_changes_between_members_as_percent_of_their_mean_size": 9.0}, "PBEsol against HSE06": {"on_each_member's_sign": {"agree": 3, "disagree": 0}, "on_each_pair's_order": {"agree": 3, "disagree": 0}, "mean_difference": 91.7, "mean_absolute_difference_as_percent_of_the_mean_size": 38.1, "mean_absolute_difference_in_changes_between_members_as_percent_of_their_mean_size": 5.1}}}]}